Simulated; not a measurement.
{"formula": "Ni3As", "space_group": "Cmcm", "property": "magnetic ground state among collinear orders", "method": {"name": "r²SCAN", "program": "dft", "known_error": "On metals of V to Ni other than oxides and halides in our tests, it told rightly whether a magnet has a net moment or is an antiferromagnet in 82 of 96, made strong magnets' net moments 14% too large on average, and gave moments to 13 of 22 that have no magnetic order. Its competing phases and elements may have used any of our builds. Put on one zero, their energies agreed within 0.13 meV per atom in nine of ten, but about one magnetic run in fifty ended in another state."}, "notes": ["The moments are spins alone, and a site's is that within a sphere whose radius is about 0.4 of its atom's shortest bond.", "A label such as Ni1 counts that element's sites, in the structure's order.", "Moments that are too large can reverse the polarisation's sign, as they do in iron.", "In our tests r²SCAN made most magnetic metals' net moments too large, a few by over half. A weak moment can be several times too large, and even a large one may not be real."], "caution": "Some of these results are doubtful; see the notes after them.", "values": {"magnetic_order": "ferromagnetic", "kind_of_order_is_decided_in_this_method": false, "net_moment_μB_per_formula_unit": 0.24, "magnetisation_T": 0.06, "site_moments_μB": {"Ni1": 0.18, "Ni2": 0.14, "Ni3": -0.05}, "spin_polarisation_at_fermi_level_percent": -8, "list_of_orders": [{"order": "parallel spins", "energy_meV_per_magnetic_atom": 0}, {"order": "no moments", "energy_meV_per_magnetic_atom": 1.0}]}, "structure": {"cell": {"a": 3.542, "b": 15.044, "c": 3.555}, "sites": [["Ni", "4c", 0, 0.0576, 0.25], ["Ni", "4c", 0, 0.4403, 0.25], ["Ni", "4c", 0, 0.8111, 0.25], ["As", "4c", 0, 0.6595, 0.25]], "relaxed_in": "r²SCAN", "starting_structure": "a guess, made by putting other elements into another crystal's structure, and relaxing or resizing it with learned potentials"}, "ground_state": {"method": "r²SCAN", "program": "dft", "energy_above_hull_meV_per_atom": 40}, "notes_on_the_results": {"notes": ["By their coarse meshes of k-points, the list's energies can be several meV off.", "The polarisation is averaged over about 0.1 eV, and is negative since it favours the minority spin.", "Another structure of this formula, one built by analogy with a form of Ni₃P, in space group I-4, lies 8 meV per atom below the crystal.", "The magnetic order is undecided, since the lowest states are too close to rank with confidence. The values are for one of them. DFT often gives a metal weak moments that the real one lacks, so this one's may not be real.", "This is the lowest state found from ten collinear starts. The list's distances and energies, per magnetic atom, are from rougher runs with fewer k-points, on the structure relaxed from parallel spins. With the two compared states relaxed and with the full k-points, the best other state lies 0.9 meV per magnetic atom higher. The atoms that count as magnetic here are 2/3 of the Ni."]}}